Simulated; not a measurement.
{"series": "Adsorption of the hydrides of Ge, As, Se and Br on Si₀.₅Ge₀.₅(100)-(2×1), with one H on each dimer atom", "what_changes": "the element", "about": "These values are gathered from the members' own records, and the series may have further members that aren't given here. A pair of members is compared in the methods that have both. The methods disagree on it if two put it in opposite orders, each by more than any stated margin, and it's otherwise too close to tell if one is within that margin. Signs are counted likewise. A percentage is null where the mean size is within the margin. Agreement between methods doesn't show that they're right.", "quantities": [{"quantity": "adsorption energy, in eV", "methods_and_checks": ["Plane-wave PAW DFT, with one adsorbate in a periodic slab's cell. A learned potential proposed the poses, r²SCAN+rVV10 relaxed the best, and the other functionals took its lowest structure, which they relaxed again on metals and left as it was elsewhere, so another form may be lower in them. Each value is for the lowest structure found in which the adsorbate stays whole, counted from the clean slab and the free adsorbate, and is negative for binding. A member that reacted in every start, or in effect in its lowest structure, is missing. Reactions weren't searched for and no barrier was calculated, so a member with no remark on a lower product may be only metastable too. Members can also differ in their cell, as each one's coverage shows, and unlike surfaces in their slab's thickness and in how fully they're ended."], "members": [{"member": "GeH4", "note": "0.8 per nm²; no bond to the surface; its class is unchecked against measurements", "r²SCAN+rVV10": -0.21, "rev-vdW-DF2": -0.2, "RPBE-D3": -0.2, "HSE06-D3": -0.32, "ωB97M-V": -0.28}, {"member": "AsH3", "note": "0.8 per nm²; no bond to the surface; its class is unchecked against measurements", "r²SCAN+rVV10": -0.2, "rev-vdW-DF2": -0.2, "RPBE-D3": -0.22, "HSE06-D3": -0.33, "ωB97M-V": -0.26}, {"member": "H2Se", "note": "0.8 per nm²; no bond to the surface; its class is unchecked against measurements", "r²SCAN+rVV10": -0.22, "rev-vdW-DF2": -0.21, "RPBE-D3": -0.24, "HSE06-D3": -0.34, "ωB97M-V": -0.29}, {"member": "HBr", "note": "0.8 per nm²; no bond to the surface; its class is unchecked against measurements", "r²SCAN+rVV10": -0.2, "rev-vdW-DF2": -0.19, "RPBE-D3": -0.21, "HSE06-D3": -0.29, "ωB97M-V": -0.22}], "agreement": {"margin": 0.05, "all methods": {"on_each_member's_sign": {"agree": 4, "disagree": 0}, "on_each_pair's_order": {"agree": 0, "disagree": 0, "too_close_to_tell": 6}}, "rev-vdW-DF2 against r²SCAN+rVV10": {"on_each_member's_sign": {"agree": 4, "disagree": 0}, "on_each_pair's_order": {"agree": 0, "disagree": 0, "too_close_to_tell": 6}, "mean_difference": 0.0075, "mean_absolute_difference_as_percent_of_the_mean_size": 3.6, "mean_absolute_difference_in_changes_between_members_as_percent_of_their_mean_size": null}, "RPBE-D3 against r²SCAN+rVV10": {"on_each_member's_sign": {"agree": 4, "disagree": 0}, "on_each_pair's_order": {"agree": 0, "disagree": 0, "too_close_to_tell": 6}, "mean_difference": -0.01, "mean_absolute_difference_as_percent_of_the_mean_size": 7.2, "mean_absolute_difference_in_changes_between_members_as_percent_of_their_mean_size": null}, "HSE06-D3 against r²SCAN+rVV10": {"on_each_member's_sign": {"agree": 4, "disagree": 0}, "on_each_pair's_order": {"agree": 0, "disagree": 0, "too_close_to_tell": 6}, "mean_difference": -0.113, "mean_absolute_difference_as_percent_of_the_mean_size": 54.2, "mean_absolute_difference_in_changes_between_members_as_percent_of_their_mean_size": null}, "ωB97M-V against r²SCAN+rVV10": {"on_each_member's_sign": {"agree": 4, "disagree": 0}, "on_each_pair's_order": {"agree": 0, "disagree": 0, "too_close_to_tell": 6}, "mean_difference": -0.055, "mean_absolute_difference_as_percent_of_the_mean_size": 26.5, "mean_absolute_difference_in_changes_between_members_as_percent_of_their_mean_size": null}}}]}